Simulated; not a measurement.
{"material": "Fm-3m Al(100) on P2₁/c La₂Si₂O₇(100)", "family": "metals on semiconductors and insulators", "design": {"substrate": "La2Si2O7", "film": "Al", "fit": 1}, "method": "One abrupt interface between two stoichiometric slabs in vacuum, at 0 K, with the film strained to the substrate. Indices are on the axes of each space group's standard setting. Each crystal was relaxed beforehand in r²SCAN+rVV10 in VASP. The learned potential PET-MAD ranked its faces and endings, and with D3 chose the arrangement, and but for magnetic metals and some other magnets set the film's thinning and inner displacements and each slab's far face, which DFT holds as they are. r²SCAN+rVV10 in our DFT code (PAW, 480 eV, dipole correction) relaxed up to 6 Å on each side of the interface, and the same atoms of each slab alone, for up to three pairs of endings. The values are those of the pair with the highest work of separation less the cost of its two cuts, which is the potential's less what the bare slabs gain in DFT. Band edges are those of the unstrained bulk crystals in HSE06, plus any spin–orbit shift from r²SCAN in VASP, lined up by the atoms' potentials in each slab's middle, and followed to the interface along any field there.", "check_against_measurements": {"summary": "The barriers were compared with published measurements on 249 pairs, whatever face was measured and with a pair's two barriers related by its measured gap, and were 0.45 eV off for electrons and 0.53 for holes (root mean square), with the largest misses on wide gaps. Their differences between two substrates under one metal beat predicting none, though for electrons only narrowly without the gaps of over 5 eV, but those between two metals on one substrate didn't: they were 0.44 eV off against 0.38, though 70% of those measured at 0.2 eV or more had the right sign. The works were compared with those of 62 pairs, mostly from liquid drops on ceramics or glass and then raised by 28% (the median by which the solid metals' calculated surface energies exceed their liquids' measured surface tensions), and were 0.76 J/m² too high on average, most of all on nitrides, SiC and diamond, and their differences were worse than predicting none (1.04 against 0.54 J/m²). The dipole is unchecked. Where two metals' barriers were calculated to differ by 0.65 eV or more, the measured difference was typically a third of that, so a ranking of metals is the calculation's, and may not hold in real contacts. The 25 electron barriers that were calculated at 0.6 eV or less, with 1.5 eV or more for holes, were 0.5 eV too low on average. About a fifth of the library was added after this comparison: most of its magnets, ordered alloys and semimetals, every crystal of over 24 atoms, and those with Pr, Nd or a noble gas. Eleven electron barriers with those metals, seven of them Cr's, were then 0.77 eV off, or 0.43 without Cr on BN, which was 2.2 eV too low. Three more were stopped unfinished.", "properties": {"electron barrier": {"bar": "missed, with an error in a change of substrate of 0.63 eV, against a bar of 0.40 and 1.31 for predicting no change", "least_change_taken_as_resolved": "0.65 eV"}, "hole barrier": {"bar": "missed, with an error in a change of substrate of 0.80 eV, against a bar of 0.40 and 1.71 for predicting no change", "least_change_taken_as_resolved": "0.8 eV"}}, "failed": {"a barrier's change between two metals on one substrate": "an error of 0.44 eV, against a bar of 0.40 and 0.38 for predicting no change", "work of separation": "an error in a change of 1.04 J/m², against a bar of 0.45 and 0.54 for predicting no change"}}, "warnings": ["Only those faces of La₂Si₂O₇ that have small cells were tried, so it may have one of lower energy.", "Nothing tests how far the two crystals would react in time, or whether this interface could be grown. Other faces, endings or oxygen contents can give very different values."], "caution": "Some of these results are doubtful; see the notes after them.", "substrate": {"formula": "La2Si2O7", "space_group": "P2_1/c", "lattice_lengths_A": [5.424, 8.746, 14.177], "face": "(100)", "cells_in_the_ending": 1, "outer_planes_before_relaxing": "La₂, O₂ at 0.5 Å, O₆ at 1.4 Å, La₂Si₂O₄ at 1.7 Å (the cut goes through a plane of La₄O₂, and leaves it partly filled, with La₂)", "on_the_relaxed_bare_face": "each element's outermost atom lies at a depth of 0.0 Å for La, 0.0 Å for O and 1.0 Å for Si", "hse06_gap_eV": 6.95, "r2scan_rvv10_gap_without_spin_orbit_coupling_eV": 5.57, "spin_orbit_coupling_included": true, "bare_ionisation_energy_eV": 6.01, "bare_electron_affinity_eV": -0.94}, "film": {"formula": "Al", "space_group": "Fm-3m", "lattice_lengths_A": [3.978, 3.978, 3.978], "face": "(100)", "cells_in_the_ending": 1, "outer_planes_before_relaxing": "Al, Al at 2.0 Å", "note": "The lattice lengths are the unstrained crystal's, and the bare levels the strained film's.", "bare_work_function_eV": 4.47}, "fit": "15 cells of Al(100) on 1 of La₂Si₂O₇(100), with [011] along [010], in 124.0 Å² and 266 atoms; the film is strained by +3.6% and +0.8% in the plane and −2.2% along its normal", "values": {"electron_barrier_eV": 4.32, "hole_barrier_eV": 2.63, "work_of_separation_J_per_m2": 0.42, "shortest_distance_across_A": 1.79, "interface_dipole_eV": 1.09}, "standard_errors": {}, "definitions": {"electron_barrier_eV": "The substrate's conduction edge less the Fermi level.", "hole_barrier_eV": "The Fermi level less the substrate's valence edge.", "work_of_separation_J_per_m2": "The energy to part the interface into two relaxed slabs, with the film still strained.", "shortest_distance_across_A": "The shortest distance between an atom of the substrate and one of the film.", "interface_dipole_eV": "How far joining raises the film's levels against the substrate's, from where a common vacuum level puts them."}, "search": ["the learned potential PET-MAD, with D3's dispersion, relaxed 32 placings, and has a work of separation of 0.48 J/m² for this one", "La₂Si₂O₇ ends, before relaxing and in one cell of its face, in La₂, O₂ at 0.5 Å, O₆ at 1.4 Å, La₂Si₂O₄ at 1.7 Å (the cut goes through a plane of La₄O₂, and leaves it partly filled, with La₂)"], "other_endings": [], "bonding": "shortest distance across 1.79 Å (Al–O, the film's atom first); contacts within 1.17 times their covalent radii and 0.7 Å of both atoms' shortest: Al–O 0.8 per nm² at 1.79 Å, Al–La 4.8 per nm² at 3.26–3.77 Å", "structure": {"cell_A": [[8.746, 0.0, 0.0], [0.0, 14.177, 0.0], [0.0, 0.0, 46.08]], "symbols": "La La O O O O O O O O Si Si O O O O La La Si Si O O O O Si Si La La O O O O Si Si O O O O O O O O La La La La O O O O O O O O Si Si O O O O La La Si Si O O O O Si Si La La O O O O Si Si O O O O O O O O La La La La O O O O O O O O Si Si O O O O La La Si Si O O O O Si Si La La O O O O Si Si O O O O O O O O La La La La O O O O O O O O Si Si O O O O La La Si Si O O O O Si Si La La O O O O Si Si O O O O O O O O La La Al Al Al Al Al Al Al Al Al Al Al Al Al Al Al Al Al Al Al Al Al Al Al Al Al Al Al Al Al Al Al Al Al Al Al Al Al Al Al Al Al Al Al Al Al Al Al Al Al Al Al Al Al Al Al Al Al Al Al Al Al Al Al Al Al Al Al Al Al Al Al Al Al Al Al Al Al Al Al Al Al Al Al Al Al Al Al Al Al Al", "substrate_atoms": 176, "positions_from_the_learned_potential_A": [[2.71, 11.39, 7.01], [1.66, 4.3, 7.01], [1.28, 1.95, 7.04], [3.09, 9.03, 7.04], [1.99, 13.52, 7.49], [2.38, 6.43, 7.5], [0.67, 10.99, 7.87], [3.7, 3.9, 7.88], [4.84, 11.22, 7.92], [8.28, 4.13, 7.92], [2.09, 0.88, 7.96], [2.28, 7.96, 7.96], [0.73, 8.37, 8.19], [3.64, 1.28, 8.18], [5.83, 2.57, 8.88], [7.28, 9.66, 8.89], [5.31, 8.76, 8.46], [7.81, 1.67, 8.46], [0.12, 9.76, 8.78], [4.25, 2.67, 8.78], [5.56, 6.38, 8.78], [7.55, 13.46, 8.78], [3.08, 8.04, 9.42], [1.3, 0.95, 9.42], [8.58, 4.5, 9.48], [4.53, 11.59, 9.48], [3.5, 5.58, 9.86], [0.87, 12.67, 9.86], [2.91, 11.6, 9.51], [1.46, 4.51, 9.51], [7.97, 5.91, 9.97], [5.15, 13.0, 9.97], [6.7, 13.42, 10.16], [6.41, 6.33, 10.16], [3.78, 2.99, 10.32], [0.6, 10.09, 10.32], [8.14, 3.24, 10.41], [4.97, 10.33, 10.41], [6.92, 0.71, 10.78], [6.2, 7.8, 10.78], [7.46, 12.36, 11.15], [5.65, 5.27, 11.15], [2.71, 9.42, 11.49], [1.66, 2.33, 11.49], [6.0, 2.75, 11.65], [7.12, 9.83, 11.65], [1.36, 13.9, 11.98], [3.01, 6.81, 11.98], [2.05, 11.42, 12.75], [2.32, 4.33, 12.75], [0.74, 9.04, 12.83], [3.64, 1.95, 12.83], [4.67, 9.16, 12.97], [8.45, 2.07, 12.97], [2.15, 12.99, 13.08], [2.23, 5.9, 13.08], [0.69, 6.37, 13.26], [3.69, 13.46, 13.26], [5.87, 0.82, 13.28], [7.25, 7.91, 13.28], [5.32, 6.68, 13.34], [7.8, 13.77, 13.34], [0.06, 7.82, 13.67], [4.31, 0.73, 13.67], [5.65, 4.13, 13.75], [7.47, 11.21, 13.75], [3.1, 6.07, 14.47], [1.28, 13.16, 14.47], [8.68, 2.38, 14.56], [4.43, 9.47, 14.56], [3.43, 3.52, 14.89], [0.94, 10.61, 14.89], [2.87, 9.38, 14.94], [1.5, 2.29, 14.94], [8.06, 3.82, 14.96], [5.06, 10.91, 14.96], [6.6, 11.38, 15.15], [6.52, 4.3, 15.15], [4.08, 1.04, 15.26], [0.29, 8.13, 15.26], [8.01, 1.16, 15.39], [5.11, 8.25, 15.39], [6.69, 12.96, 15.48], [6.43, 5.87, 15.48], [7.39, 10.48, 16.25], [5.73, 3.39, 16.25], [2.7, 7.41, 16.52], [1.67, 0.32, 16.52], [6.04, 0.75, 16.73], [7.08, 7.84, 16.73], [1.35, 11.86, 17.0], [3.02, 4.77, 17.0], [2.05, 9.38, 17.77], [2.32, 2.29, 17.77], [0.74, 7.0, 17.86], [3.64, 14.09, 17.86], [4.67, 7.12, 17.99], [8.45, 0.03, 17.99], [2.15, 10.95, 18.1], [2.23, 3.86, 18.1], [0.69, 4.33, 18.29], [3.69, 11.42, 18.29], [5.87, 12.96, 18.31], [7.25, 5.87, 18.31], [5.32, 4.64, 18.36], [7.8, 11.73, 18.36], [0.06, 5.78, 18.69], [4.31, 12.87, 18.69], [5.65, 2.09, 18.78], [7.47, 9.17, 18.78], [3.1, 4.03, 19.49], [1.28, 11.12, 19.49], [8.68, 0.34, 19.58], [4.43, 7.43, 19.58], [3.43, 1.48, 19.91], [0.94, 8.57, 19.91], [2.87, 7.34, 19.97], [1.5, 0.25, 19.97], [8.06, 1.79, 19.99], [5.06, 8.87, 19.99], [6.6, 9.34, 20.17], [6.52, 2.26, 20.17], [4.08, 13.18, 20.28], [0.29, 6.09, 20.28], [8.01, 13.3, 20.42], [5.11, 6.21, 20.42], [6.69, 10.92, 20.5], [6.43, 3.83, 20.5], [7.39, 8.43, 21.26], [5.75, 1.34, 21.28], [2.75, 5.43, 21.62], [1.62, 12.51, 21.61], [6.03, 12.89, 21.79], [7.09, 5.79, 21.78], [1.28, 9.98, 22.08], [3.1, 2.86, 22.08], [1.9, 7.46, 22.51], [2.48, 0.35, 22.55], [0.66, 4.98, 22.84], [3.72, 12.08, 22.84], [4.91, 5.16, 22.94], [8.17, 12.3, 22.94], [2.04, 8.95, 23.11], [2.33, 1.86, 23.1], [0.78, 2.3, 23.29], [3.57, 9.42, 23.36], [5.84, 10.8, 23.51], [7.28, 3.74, 23.46], [5.28, 2.62, 23.41], [7.84, 9.67, 23.36], [0.13, 3.72, 23.72], [4.24, 10.84, 23.74], [5.65, 14.15, 23.97], [7.45, 7.18, 23.79], [3.2, 1.81, 24.48], [1.14, 8.9, 24.47], [8.63, 12.55, 24.49], [4.47, 5.47, 24.49], [3.37, 13.63, 24.85], [0.94, 6.52, 24.86], [2.88, 5.56, 24.44], [1.47, 12.61, 24.43], [8.04, 13.93, 25.15], [5.08, 6.87, 25.05], [6.64, 7.28, 25.22], [6.52, 0.27, 25.32], [4.06, 11.26, 25.3], [0.36, 4.08, 25.28], [8.06, 11.31, 25.35], [5.06, 4.25, 25.36], [6.72, 8.84, 25.61], [6.47, 1.84, 25.58], [7.48, 6.3, 26.19], [5.73, 13.59, 26.52], [6.09, 10.87, 26.32], [7.07, 3.95, 26.37], [6.88, 6.84, 39.07], [5.42, 8.26, 37.08], [6.88, 6.84, 35.1], [5.42, 8.25, 33.12], [6.86, 6.86, 31.13], [5.41, 8.32, 29.14], [6.88, 4.0, 39.07], [5.42, 5.42, 37.08], [6.88, 4.01, 35.1], [5.42, 5.44, 33.11], [6.86, 3.98, 31.15], [5.41, 5.39, 29.18], [6.88, 1.17, 39.07], [5.42, 2.59, 37.08], [6.88, 1.17, 35.1], [5.42, 2.6, 33.13], [6.86, 1.14, 31.13], [5.41, 2.45, 29.16], [6.88, 12.51, 39.07], [5.42, 13.93, 37.08], [6.88, 12.51, 35.1], [5.43, 13.94, 33.13], [6.9, 12.55, 31.17], [5.56, 13.87, 28.32], [6.88, 9.67, 39.07], [5.42, 11.09, 37.08], [6.88, 9.68, 35.1], [5.42, 11.08, 33.12], [6.89, 9.67, 31.16], [5.34, 11.21, 29.39], [1.05, 6.84, 39.07], [8.34, 8.26, 37.08], [1.05, 6.84, 35.1], [8.34, 8.25, 33.11], [1.06, 6.85, 31.15], [8.31, 8.28, 29.11], [1.05, 4.0, 39.07], [8.34, 5.42, 37.08], [1.05, 4.01, 35.1], [8.33, 5.42, 33.1], [1.07, 4.0, 31.18], [8.36, 5.42, 29.25], [1.05, 1.17, 39.07], [8.34, 2.59, 37.08], [1.05, 1.17, 35.1], [8.34, 2.57, 33.09], [1.09, 1.13, 31.12], [8.39, 2.56, 29.23], [1.05, 12.51, 39.07], [8.34, 13.93, 37.08], [1.05, 12.51, 35.1], [8.35, 13.94, 33.13], [1.07, 12.52, 31.11], [8.33, 13.91, 29.16], [1.05, 9.67, 39.07], [8.34, 11.09, 37.08], [1.05, 9.68, 35.1], [8.34, 11.1, 33.1], [1.04, 9.66, 31.14], [8.35, 11.09, 29.17], [3.96, 6.84, 39.07], [2.51, 8.26, 37.08], [3.96, 6.84, 35.1], [2.5, 8.25, 33.13], [3.95, 6.85, 31.11], [2.46, 8.23, 29.1], [3.96, 4.0, 39.07], [2.51, 5.42, 37.08], [3.96, 4.01, 35.1], [2.52, 5.42, 33.11], [3.97, 4.0, 31.13], [2.49, 5.42, 29.14], [3.96, 1.17, 39.07], [2.51, 2.59, 37.08], [3.96, 1.17, 35.1], [2.52, 2.58, 33.1], [3.98, 1.15, 31.15], [2.52, 2.58, 29.17], [3.96, 12.51, 39.07], [2.51, 13.93, 37.08], [3.96, 12.51, 35.1], [2.49, 13.94, 33.15], [3.92, 12.56, 31.21], [2.71, 13.91, 29.1], [3.96, 9.67, 39.07], [2.51, 11.09, 37.08], [3.96, 9.68, 35.1], [2.5, 11.1, 33.11], [3.92, 9.64, 31.16], [2.49, 11.08, 29.16]], "relaxed_positions_A": [[2.71, 11.39, 7.01], [1.66, 4.3, 7.01], [1.28, 1.95, 7.04], [3.09, 9.03, 7.04], [1.99, 13.52, 7.49], [2.38, 6.43, 7.5], [0.67, 10.99, 7.87], [3.7, 3.9, 7.88], [4.84, 11.22, 7.92], [8.28, 4.13, 7.92], [2.09, 0.88, 7.96], [2.28, 7.96, 7.96], [0.73, 8.37, 8.19], [3.64, 1.28, 8.18], [5.83, 2.57, 8.88], [7.28, 9.66, 8.89], [5.31, 8.76, 8.46], [7.81, 1.67, 8.46], [0.12, 9.76, 8.78], [4.25, 2.67, 8.78], [5.56, 6.38, 8.78], [7.55, 13.46, 8.78], [3.08, 8.04, 9.42], [1.3, 0.95, 9.42], [8.58, 4.5, 9.48], [4.53, 11.59, 9.48], [3.5, 5.58, 9.86], [0.87, 12.67, 9.86], [2.91, 11.6, 9.51], [1.46, 4.51, 9.51], [7.97, 5.91, 9.97], [5.15, 13.0, 9.97], [6.7, 13.42, 10.16], [6.41, 6.33, 10.16], [3.78, 2.99, 10.32], [0.6, 10.09, 10.32], [8.14, 3.24, 10.41], [4.97, 10.33, 10.41], [6.92, 0.71, 10.78], [6.2, 7.8, 10.78], [7.46, 12.36, 11.15], [5.65, 5.27, 11.15], [2.71, 9.42, 11.49], [1.66, 2.33, 11.49], [6.0, 2.75, 11.65], [7.12, 9.83, 11.65], [1.36, 13.9, 11.98], [3.01, 6.81, 11.98], [2.05, 11.42, 12.75], [2.32, 4.33, 12.75], [0.74, 9.04, 12.83], [3.64, 1.95, 12.83], [4.67, 9.16, 12.97], [8.45, 2.07, 12.97], [2.15, 12.99, 13.08], [2.23, 5.9, 13.08], [0.69, 6.37, 13.26], [3.69, 13.46, 13.26], [5.87, 0.82, 13.28], [7.25, 7.91, 13.28], [5.32, 6.68, 13.34], [7.8, 13.77, 13.34], [0.06, 7.82, 13.67], [4.31, 0.73, 13.67], [5.65, 4.13, 13.75], [7.47, 11.21, 13.75], [3.1, 6.07, 14.47], [1.28, 13.16, 14.47], [8.68, 2.38, 14.56], [4.43, 9.47, 14.56], [3.43, 3.52, 14.89], [0.94, 10.61, 14.89], [2.87, 9.38, 14.94], [1.5, 2.29, 14.94], [8.06, 3.82, 14.96], [5.06, 10.91, 14.96], [6.6, 11.38, 15.15], [6.52, 4.3, 15.15], [4.08, 1.04, 15.26], [0.29, 8.13, 15.26], [8.01, 1.16, 15.39], [5.11, 8.25, 15.39], [6.69, 12.96, 15.48], [6.43, 5.87, 15.48], [7.39, 10.48, 16.25], [5.73, 3.39, 16.25], [2.7, 7.41, 16.52], [1.67, 0.32, 16.52], [6.04, 0.75, 16.73], [7.08, 7.84, 16.73], [1.35, 11.86, 17.0], [3.02, 4.77, 17.0], [2.05, 9.38, 17.77], [2.32, 2.29, 17.77], [0.74, 7.0, 17.86], [3.64, 14.09, 17.86], [4.67, 7.12, 17.99], [8.45, 0.03, 17.99], [2.15, 10.95, 18.1], [2.23, 3.86, 18.1], [0.69, 4.33, 18.29], [3.69, 11.42, 18.29], [5.87, 12.96, 18.31], [7.25, 5.87, 18.31], [5.32, 4.64, 18.36], [7.8, 11.73, 18.36], [0.06, 5.78, 18.69], [4.31, 12.87, 18.69], [5.65, 2.09, 18.78], [7.47, 9.17, 18.78], [3.1, 4.03, 19.49], [1.28, 11.12, 19.49], [8.68, 0.34, 19.58], [4.43, 7.43, 19.58], [3.43, 1.48, 19.91], [0.94, 8.57, 19.91], [2.87, 7.34, 19.97], [1.5, 0.25, 19.97], [8.06, 1.79, 19.99], [5.06, 8.87, 19.99], [6.6, 9.34, 20.17], [6.52, 2.26, 20.17], [4.08, 13.18, 20.28], [0.29, 6.09, 20.28], [8.01, 13.3, 20.42], [5.11, 6.21, 20.42], [6.69, 10.92, 20.5], [6.43, 3.83, 20.5], [7.39, 8.44, 21.27], [5.75, 1.35, 21.3], [2.76, 5.42, 21.59], [1.59, 12.5, 21.58], [6.03, 12.9, 21.76], [7.09, 5.8, 21.75], [1.27, 9.98, 22.09], [3.1, 2.87, 22.07], [1.88, 7.46, 22.53], [2.49, 0.34, 22.56], [0.67, 4.96, 22.82], [3.71, 12.07, 22.82], [4.9, 5.15, 22.95], [8.17, 12.29, 22.96], [2.03, 8.95, 23.12], [2.32, 1.86, 23.1], [0.76, 2.28, 23.27], [3.57, 9.4, 23.35], [5.82, 10.8, 23.57], [7.28, 3.76, 23.54], [5.27, 2.62, 23.39], [7.84, 9.66, 23.35], [0.14, 3.71, 23.71], [4.22, 10.83, 23.73], [5.64, 14.14, 23.97], [7.45, 7.18, 23.78], [3.18, 1.83, 24.49], [1.15, 8.9, 24.49], [8.61, 12.54, 24.51], [4.47, 5.47, 24.5], [3.35, 13.65, 24.8], [0.94, 6.53, 24.81], [2.89, 5.56, 24.51], [1.45, 12.6, 24.48], [8.02, 13.92, 25.18], [5.1, 6.87, 25.07], [6.65, 7.28, 25.23], [6.5, 0.26, 25.32], [4.0, 11.26, 25.3], [0.41, 4.06, 25.28], [8.03, 11.31, 25.37], [5.07, 4.24, 25.38], [6.74, 8.83, 25.64], [6.43, 1.83, 25.6], [7.5, 6.3, 26.2], [5.72, 13.6, 26.55], [6.04, 10.86, 26.25], [7.11, 3.94, 26.3], [6.9, 6.86, 39.05], [5.44, 8.28, 37.06], [6.9, 6.87, 35.08], [5.44, 8.28, 33.08], [6.89, 6.88, 31.15], [5.43, 8.32, 29.23], [6.9, 4.03, 39.05], [5.44, 5.45, 37.06], [6.9, 4.03, 35.08], [5.44, 5.46, 33.07], [6.89, 4.02, 31.18], [5.44, 5.43, 29.24], [6.9, 1.19, 39.05], [5.44, 2.61, 37.06], [6.9, 1.2, 35.08], [5.44, 2.62, 33.09], [6.88, 1.17, 31.16], [5.44, 2.51, 29.21], [6.9, 12.54, 39.05], [5.44, 13.95, 37.06], [6.9, 12.54, 35.08], [5.44, 13.96, 33.08], [6.91, 12.58, 31.19], [5.58, 13.9, 28.32], [6.9, 9.7, 39.05], [5.44, 11.12, 37.06], [6.9, 9.7, 35.08], [5.44, 11.12, 33.08], [6.92, 9.7, 31.19], [5.41, 11.2, 29.43], [1.07, 6.86, 39.05], [8.36, 8.28, 37.06], [1.07, 6.87, 35.08], [8.36, 8.29, 33.08], [1.08, 6.88, 31.16], [8.35, 8.32, 29.17], [1.07, 4.03, 39.05], [8.36, 5.45, 37.06], [1.07, 4.03, 35.08], [8.36, 5.45, 33.07], [1.09, 4.03, 31.17], [8.38, 5.46, 29.27], [1.07, 1.19, 39.05], [8.36, 2.61, 37.06], [1.07, 1.2, 35.08], [8.36, 2.6, 33.06], [1.1, 1.18, 31.14], [8.37, 2.61, 29.29], [1.07, 12.54, 39.05], [8.36, 13.95, 37.06], [1.07, 12.54, 35.08], [8.37, 13.96, 33.08], [1.08, 12.55, 31.13], [8.34, 13.96, 29.22], [1.07, 9.7, 39.05], [8.36, 11.12, 37.06], [1.07, 9.7, 35.08], [8.36, 11.14, 33.07], [1.07, 9.71, 31.15], [8.34, 11.14, 29.22], [3.98, 6.86, 39.05], [2.52, 8.28, 37.06], [3.98, 6.87, 35.08], [2.52, 8.28, 33.09], [3.97, 6.87, 31.14], [2.51, 8.29, 29.16], [3.98, 4.03, 39.05], [2.52, 5.45, 37.06], [3.98, 4.03, 35.08], [2.53, 5.44, 33.07], [3.98, 4.02, 31.15], [2.51, 5.45, 29.18], [3.98, 1.19, 39.05], [2.52, 2.61, 37.06], [3.98, 1.2, 35.08], [2.54, 2.6, 33.07], [4.0, 1.18, 31.16], [2.54, 2.62, 29.17], [3.98, 12.54, 39.05], [2.52, 13.95, 37.06], [3.98, 12.54, 35.08], [2.51, 13.96, 33.1], [3.96, 12.58, 31.2], [2.69, 13.96, 29.17], [3.98, 9.7, 39.05], [2.52, 11.12, 37.06], [3.98, 9.7, 35.08], [2.52, 11.13, 33.07], [3.95, 9.69, 31.18], [2.54, 11.12, 29.19]], "largest_force_eV_per_A": 0.042}, "notes_on_the_results": {"known_limit": "Against measurements of liquid metals on crystals with a gap, this method's works of separation did worse than predicting no change. They are those of ideal, clean faces, and can be many times the measured ones, above all on diamond, SiC and nitrides. ", "warnings": ["La₂Si₂O₇'s bare levels, and so the dipole, are those of its partly filled plane, and may be far from a real surface's. So may the line-up, where the crystals hardly bond."]}, "run_times": ["structure search with the learned potential PET-MAD and D3 (266 atoms): 905 s on 16 vCPUs (AMD EPYC).", "r²SCAN+rVV10 potentials and edges of a bulk crystal in our DFT code (44 atoms): 11 s on 16 vCPUs (AMD EPYC).", "HSE06 band edges of a bulk crystal in our DFT code (44 atoms): 19 s on 60 vCPUs (AMD EPYC).", "r²SCAN+rVV10 relaxation of a slab in our DFT code, 3 runs (90 to 266 atoms): 32 to 943 s each on 16 vCPUs (AMD EPYC, Intel Xeon).", "r²SCAN+rVV10 single point of a slab in our DFT code, 3 runs (90 to 266 atoms): 18 to 407 s each on 16 vCPUs (AMD EPYC, Intel Xeon)."]}